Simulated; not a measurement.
{"property": "energy of slip along a plane", "host": "CdS", "host_structure": "zinc-blende", "slip": "slip by 1/6[1 1 -2] on (1 1 1), in the glide set", "series": ["The slip by 1/6[1 1 -2] on (1 1 1), in the glide set in zinc-blende crystals", "Slip in zinc-blende CdS"], "definition": "It's the generalised stacking-fault energy: the excess over the perfect crystal, for each unit of area, as the crystal above a plane slips on that below. Its highest value is the unstable fault energy, and isn't a dislocation's Peierls barrier. On the straight path the atoms and the cell relax only along the normal. No atom relaxes along the vector, and the plane keeps its smallest cell, so a lower route may exist.", "method": "r²SCAN, with plane waves and PAW, in a leaning periodic cell of 12 atoms with no vacuum, and one slip plane in its 20 Å. The learned potential PET-MAD mapped 99 shifts, up to 0.8 Å to either side of the straight path. It found no route over 4% lower, and r²SCAN's top fell by under 2% when it was shaken and freed sideways. The plane waves faded out smoothly about a cutoff of 390 eV, with Gaussian smearing of 0.05 eV, and energies are taken to zero width. It was relaxed on 7×7×1 k-points, and its energy is on 11×11×1. The DFT code's search for lower electronic states ran on each final structure, and included magnetic ones. HSE06, PBEsol and LDA repeated the highest points and the end as single points on r²SCAN's structures, at 300, 300 and 300 eV. The structures were scaled by 0.991 for PBEsol and 0.980 for LDA, which brings the pure host to that functional's own volume. HSE06 took the coarser mesh, and its energies add r²SCAN's change from that to the finer one. There is no spin–orbit coupling, and no vibration or temperature. Neighbours are listed out to 3.10 Å, or to 1.22 times the nearest one's distance if that is more.", "known_errors": "The energy of slip hasn't been checked against measurements. Cells half as long again moved six curves' tops by 0.3% on average. A search on a wider grid, with about four times the points, found no lower unbroken path for any of 20 curves drawn at random.", "geometry_r2SCAN": {"vector_in_the_printed_cells_ang": [2.078, 1.2, 0.0], "its_length_ang": 2.4, "gap_between_the_atomic_planes_ang": 0.848}, "straight_path": {"highest_energy_mJ_per_m2": {"r2SCAN": 613, "HSE06": 591, "PBEsol": 631, "LDA": 702}, "agreement": "The methods agree on the sign. They span 111, or 18% of their mean size.", "its_share_of_the_vector": 0.5, "steepest_slope_r2SCAN_GPa": 8.51, "curve_r2SCAN": {"share_of_the_vector": [0.1, 0.2, 0.3, 0.4, 0.5, 0.6, 0.7, 0.8, 0.9, 1.0], "energy_mJ_per_m2": [113, 313, 479, 580, 613, 578, 475, 305, 103, -9.7], "restoring_stress_GPa": [7.8, 8.06, 5.63, 2.76, -0.05, -2.86, -5.74, -8.19, -7.89, 0.0], "expansion_along_the_normal_ang": [0.06, 0.16, 0.25, 0.3, 0.32, 0.3, 0.24, 0.15, 0.05, -0.01], "gap_on_the_mesh_eV": [1.95, 1.8, 1.67, 1.59, 1.56, 1.6, 1.69, 1.83, 1.97, 2.04], "shortest_distance_across_the_plane_ang": ["S–Cd 2.46", "S–Cd 2.42", "S–Cd 2.41", "S–Cd 2.40", "S–Cd 2.40", "S–Cd 2.40", "S–Cd 2.41", "S–Cd 2.42", "S–Cd 2.46", "S–Cd 2.54"]}, "at_the_highest_point_r2SCAN": {"on_the_coarser_mesh_mJ_per_m2": 613, "nearest_inequivalent_atoms": [{"element": "S", "height_ang": -3.98, "neighbours_ang": "1 Cd at 2.530, 3 Cd at 2.550", "bader_charge_e": -0.93}, {"element": "Cd", "height_ang": -3.12, "neighbours_ang": "1 S at 2.518, 3 S at 2.550", "bader_charge_e": 0.96}, {"element": "S", "height_ang": -0.6, "neighbours_ang": "2 Cd at 2.397, 1 Cd at 2.518", "bader_charge_e": -0.94}, {"element": "Cd", "height_ang": 0.6, "neighbours_ang": "2 S at 2.397, 1 S at 2.513", "bader_charge_e": 0.91}, {"element": "S", "height_ang": 3.11, "neighbours_ang": "1 Cd at 2.513, 3 Cd at 2.551", "bader_charge_e": -0.94}, {"element": "Cd", "height_ang": 3.98, "neighbours_ang": "1 S at 2.531, 3 S at 2.551", "bader_charge_e": 0.94}], "cell_ang": [[4.156, 0.0, 0.0], [2.078, 3.599, 0.0], [1.039, 0.6, 20.677]], "atoms_ang": ["Cd 2.078 1.200 0.334", "S 2.078 1.200 2.864", "Cd 4.156 2.400 3.732", "S 4.156 2.400 6.262", "Cd 6.234 3.599 7.124", "S 6.234 3.599 9.642", "Cd 3.117 1.800 10.836", "S 3.117 1.800 13.349", "Cd 5.195 2.999 14.215", "S 5.195 2.999 16.745", "Cd 1.039 0.600 17.613", "S 1.039 0.600 20.143"]}}, "energy_at_the_straight_path's_end_mJ_per_m2": {"r2SCAN": -9.7, "HSE06": -9.4}, "perfect_crystal_r2SCAN": {"space_group": "F-43m (216)", "unstrained_cell_to_which_the_indices_refer": {"a_ang": 5.878, "b_ang": 5.878, "c_ang": 5.878, "alpha": 90.0, "beta": 90.0, "gamma": 90.0}, "bulk_modulus_at_fixed_shape_and_sites_GPa": 61, "unstrained_gap_eV": 1.55, "atoms": [{"element": "Cd", "neighbours_ang": "4 S at 2.545", "bader_charge_e": 0.94}, {"element": "S", "neighbours_ang": "4 Cd at 2.545", "bader_charge_e": -0.94}]}, "run_times": ["r²SCAN relaxation of the perfect crystal, in the DFT code (2 atoms): 7 s on 8 vCPUs (AMD EPYC).", "a search of paths of slip on the learned potential PET-MAD (8 atoms): 28 s on 16 vCPUs (AMD EPYC).", "r²SCAN single points of the perfect crystal, in the DFT code (12 atoms): 48 s on 8 vCPUs (Intel Xeon).", "r²SCAN relaxations and single points along a slip, in the DFT code, 2 runs (12 atoms): 36 to 308 s each on 16 vCPUs (Intel Xeon).", "HSE06 single points on r²SCAN's structures, in the DFT code (12 atoms): 143 s on 16 vCPUs (Intel Xeon).", "PBEsol search for the perfect crystal's volume, in the DFT code (2 atoms): 15 s on 8 vCPUs (Intel Xeon).", "PBEsol single points on r²SCAN's structures, in the DFT code (12 atoms): 20 s on 16 vCPUs (Intel Xeon).", "LDA search for the perfect crystal's volume, in the DFT code (2 atoms): 14 s on 8 vCPUs (Intel Xeon).", "LDA single points on r²SCAN's structures, in the DFT code (12 atoms): 31 s on 16 vCPUs (Intel Xeon)."]}